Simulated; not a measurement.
{"formula": "Ni3Rh3Se8", "space_group": "R-3m", "property": "altermagnetism and spin splitting", "method": {"name": "r²SCAN", "program": "dft", "known_error": "Its classing of a given order agreed with a second analysis for all 137 antiferromagnets in our tests, so it is as sure as the calculated order and structure."}, "notes": ["The remaining notes are on the crystal's structure and ground state.", "Without a U, r²SCAN can turn an insulating sulfide or selenide with moments into a metal, as r²SCAN did GaV₄S₈ in our tests, though most such metals had no gap in HSE06 either."], "caution": "The crystal's structure or ground state is in some doubt; see the notes after the results.", "structure": {"cell": {"a": 7.161, "c": 17.447}, "sites": [["Ni", "3a", 0, 0, 0], ["Ni", "6c", 0, 0, 0.3754], ["Rh", "9d", 0.5, 0, 0.5], ["Se", "6c", 0, 0, 0.244], ["Se", "18h", 0.1576, 0.8424, 0.0834]], "relaxed_in": "r²SCAN", "starting_structure": "a guess, made by putting other elements into another crystal's structure, and relaxing or resizing it with learned potentials"}, "values": {"is_altermagnet": false, "largest_spin_moment_within_a_sphere_μB": 0.39}, "ground_state": {"method": "r²SCAN", "program": "dft", "energy_above_hull_meV_per_atom": 0, "magnetic_order": "antiferromagnetic", "kind_of_order_is_decided_in_this_method": false}, "notes_on_the_results": {"notes": ["In the calculated order, spins are opposed in all of the Ni1–Ni2 pairs at 4.20 Å and in all of the Ni2–Ni2 pairs at 4.35 Å. An element's sites are numbered as they come in the structure. The real crystal's pattern can be another.", "It isn't an altermagnet, since a translation takes one spin's atoms to the other's, which makes the two spins' bands the same at every k-point. None of the orders that were searched is one.", "The remaining notes are on the crystal's structure and ground state.", "The magnetic order is undecided, since the lowest states are too close to rank with confidence. Only some starts reach its moments, and DFT often gives such a metal moments that the real one lacks, so this one's may not be real."]}}